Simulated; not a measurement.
{"reaction": "Ti(CF3)4 → Ti(CF3)3 + CF3", "what": "Loss of CF3 from tetrakis(trifluoromethyl)titanium as a radical, in the gas", "ligands": {"CF3": "trifluoromethyl"}, "about": "Each species is calculated as one uncharged molecule in vacuum, in its lowest form found, whatever its form in a real solid, liquid or vapour. Molecules are chosen to fill series, and some have never been made.", "series": ["Loss of CF3 from M(CF3)4 as a radical, in the gas", "Loss of X from TiX4 as a radical, in the gas", "Loss of CF3 from Ti(CF3)Z3 as a radical, in the gas"], "method": {"program": "The DFT code, in Gaussian basis sets, with all electrons and scalar relativity (X2C).", "structures": "Shapes, conformers and spins were searched with the learned potential OrbMol-v2. The lowest few of each spin were then relaxed in PBE0-D3(BJ), which also gave the harmonic vibrations. That used x2c-TZVPPall on C and H, and the energies' basis on other atoms."}, "no_result": "No intact minimum of Ti(CF3)3 was found: in PBE0-D3(BJ) it rearranged as it relaxed, with 1 C–F bond broken.", "run_times": ["search over shapes, conformers and spins, with the learned potential OrbMol-v2, 3 runs (4 to 17 atoms): 13 to 52 s each on 4 vCPUs (AMD EPYC).", "PBE0-D3(BJ) relaxations and vibrations, in the DFT code, 2 runs (13 to 17 atoms): 807 to 1,065 s each on 8 vCPUs (AMD EPYC).", "single points in four functionals, with PBE0's charges and bond orders, in the DFT code (17 atoms): 833 s on 8 vCPUs (Intel Xeon).", "PBE0-D3(BJ) relaxations and vibrations, in the DFT code (4 atoms): 25 s on 4 vCPUs (AMD EPYC).", "single points in four functionals, with PBE0's charges and bond orders, in the DFT code (4 atoms): 10 s on 4 vCPUs (AMD EPYC)."]}